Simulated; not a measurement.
{"material": "P6₃/mcm Zr₅Si₃(0001) on R-3m GaGeTe(0001)", "family": "metals on semiconductors and insulators", "design": {"substrate": "GaGeTe", "film": "Zr5Si3", "fit": 1}, "method": "One abrupt interface between two stoichiometric slabs in vacuum, at 0 K, with the film strained to the substrate. Each crystal was relaxed beforehand in r²SCAN+rVV10 in VASP. The learned potential PET-MAD ranked its faces and endings, and with D3 chose the arrangement, and but for a ferromagnet set the film's thinning and inner displacements and each slab's far face, which DFT holds as they are. r²SCAN+rVV10 in our DFT code (PAW, 480 eV, dipole correction) relaxed up to 6 Å on each side of the interface, and the same atoms of each slab alone, for up to three pairs of endings. The values are those of the pair with the highest work of separation less what its two cuts cost in the potential. Band edges are those of the unstrained bulk crystals in HSE06, plus any spin–orbit shift from r²SCAN in VASP, lined up by the atoms' potentials in each slab's middle, and followed to the interface along any field there.", "check_against_measurements": {"summary": "The barriers were compared with published measurements on 249 pairs, whatever face was measured and with a pair's two barriers related by its measured gap, and were 0.45 eV off for electrons and 0.53 for holes (root mean square), with the largest misses on wide gaps. Their differences between two substrates under one metal beat predicting none, though for electrons only narrowly without the gaps of over 5 eV, but those between two metals on one substrate didn't: they were 0.44 eV off against 0.38, though 70% of those measured at 0.2 eV or more had the right sign. The works were compared with those of 62 pairs, mostly from liquid drops on ceramics or glass and then raised by 28% (the median by which the solid metals' calculated surface energies exceed their liquids' measured surface tensions), and were 0.76 J/m² too high on average, most of all on nitrides, SiC and diamond, and their differences were worse than predicting none (1.04 against 0.54 J/m²). The dipole is unchecked. Where two metals' barriers were calculated to differ by 0.65 eV or more, the measured difference was typically a third of that, so a ranking of metals is the calculation's, and may not hold in real contacts. The 25 electron barriers that were calculated at 0.6 eV or less, with 1.5 eV or more for holes, were 0.5 eV too low on average. About a fifth of the library was added after this comparison: most of its magnets, ordered alloys and semimetals, every crystal of over 24 atoms, and those with Pr, Nd or a noble gas. Eleven electron barriers with those metals, seven of them Cr's, were then 0.77 eV off, or 0.43 without Cr on BN, which was 2.2 eV too low. Three more were stopped unfinished.", "properties": {"electron barrier": {"bar": "missed, with an error in a change of substrate of 0.63 eV, against a bar of 0.40 and 1.31 for predicting no change", "least_change_taken_as_resolved": "0.65 eV"}, "hole barrier": {"bar": "missed, with an error in a change of substrate of 0.80 eV, against a bar of 0.40 and 1.71 for predicting no change", "least_change_taken_as_resolved": "0.8 eV"}}, "failed": {"a barrier's change between two metals on one substrate": "an error of 0.44 eV, against a bar of 0.40 and 0.38 for predicting no change", "work of separation": "an error in a change of 1.04 J/m², against a bar of 0.45 and 0.54 for predicting no change"}}, "warnings": ["Spin–orbit coupling may close or invert GaGeTe's gap, which these edges don't allow for, so they may be out by a few tenths of an eV.", "Nothing tests whether the two crystals would react, or whether this interface could be grown. Other faces, endings or oxygen contents can give very different values."], "caution": "Some of these results are doubtful; see the notes after them.", "substrate": {"formula": "GaGeTe", "space_group": "R-3m", "lattice_lengths_A": [4.054, 4.054, 35.182], "face": "(0001)", "cells_in_the_ending": 1, "outer_planes_before_relaxing": "Te, Ga at 1.3 Å", "hse06_gap_eV": 0.8, "spin_orbit_coupling_included": true, "bare_ionisation_energy_eV": 4.62, "bare_electron_affinity_eV": 3.82}, "film": {"formula": "Zr5Si3", "space_group": "P6_3/mcm", "lattice_lengths_A": [7.985, 7.985, 5.552], "face": "(0001)", "cells_in_the_ending": 1, "outer_planes_before_relaxing": "Zr₂, Zr₃Si₃ at 1.4 Å, Zr₂ at 2.8 Å", "bare_work_function_eV": 2.95}, "fit": "1 cell of Zr₅Si₃(0001) on 4 of GaGeTe(0001), with [2-1-10] along [1-210], in 56.9 Å² and 88 atoms; the film is strained by +1.5% and +1.5% in the plane and −0.8% along its normal", "values": {"electron_barrier_eV": 0.91, "hole_barrier_eV": -0.1, "work_of_separation_J_per_m2": 1.62, "shortest_distance_across_A": 2.82, "interface_dipole_eV": -1.78}, "standard_errors": {"electron_barrier_eV": 0.2, "hole_barrier_eV": 0.2}, "definitions": {"electron_barrier_eV": "The substrate's conduction edge less the Fermi level.", "hole_barrier_eV": "The Fermi level less the substrate's valence edge.", "work_of_separation_J_per_m2": "The energy to part the interface into two relaxed slabs, with the film still strained.", "shortest_distance_across_A": "The shortest distance between an atom of the substrate and one of the film.", "interface_dipole_eV": "How far joining raises the film's levels against the substrate's, from where a common vacuum level puts them.", "standard_errors": "Rough allowances for tied endings, a field in a slab or charge in r²SCAN's bands. They aren't statistical, and leave out the method's own error."}, "search": ["the learned potential PET-MAD, with D3's dispersion, relaxed 32 placings of 3 pairs of endings, and has a work of separation of 1.65 J/m² for this one", "GaGeTe ends, before relaxing and in one cell of its face, in Te, Ga at 1.3 Å", "Zr₅Si₃ ends, before relaxing and in one cell of its face, in Zr₂, Zr₃Si₃ at 1.4 Å, Zr₂ at 2.8 Å"], "other_endings": ["in the same DFT with Zr₅Si₃ ending in Zr, Zr₃Si₃ at 1.4 Å, Zr₂ at 2.8 Å, which ranks 0.63 J/m² behind: electron barrier 0.20 eV, hole barrier 0.61 eV, dipole −0.88 eV and work of separation 1.03 J/m²", "in the same DFT with Zr₅Si₃ ending in Zr₃Si₃, Zr₂ at 1.4 Å, Zr₃Si₃ at 2.8 Å, which ranks 0.94 J/m² behind: electron barrier 0.25 eV, hole barrier 0.56 eV, dipole +0.01 eV and work of separation 0.68 J/m²"], "bonding": "shortest distance across 2.82 Å (Zr–Ga, the film's atom first); contacts within 1.17 times their covalent radii and 0.7 Å of both atoms' shortest: Zr–Ga 1.8 per nm² at 2.82 Å, Zr–Te 21.1 per nm² at 2.83–3.41 Å", "structure": {"cell_A": [[8.108, 0.0, 0.0], [-4.054, 7.022, 0.0], [0.0, 0.0, 48.0]], "symbols": "Te Ga Ge Ge Ga Te Te Ga Ge Ge Ga Te Te Ga Ge Ge Ga Te Te Ga Ge Ge Ga Te Te Ga Ge Ge Ga Te Te Ga Ge Ge Ga Te Te Ga Ge Ge Ga Te Te Ga Ge Ge Ga Te Zr Zr Zr Si Si Si Zr Zr Zr Zr Zr Si Si Si Zr Zr Zr Zr Zr Si Si Si Zr Zr Zr Zr Zr Si Si Si Zr Zr Zr Zr Zr Si Si Si Zr Zr", "substrate_atoms": 48, "positions_from_the_learned_potential_A": [[0.01, 0.0, 6.9], [2.03, 1.17, 8.16], [2.03, 1.17, 10.58], [0.0, 2.34, 11.39], [-0.0, 2.34, 13.82], [2.03, 3.51, 15.08], [0.0, 2.34, 18.64], [-2.03, 3.51, 19.9], [2.03, 3.51, 22.33], [2.05, 1.14, 23.12], [2.13, 0.48, 25.51], [-0.08, 1.92, 26.25], [-2.02, 3.51, 6.9], [0.01, 4.68, 8.16], [0.0, 4.68, 10.58], [-2.03, 5.85, 11.39], [-2.03, 5.85, 13.82], [-0.0, 7.02, 15.08], [-2.03, 5.85, 18.64], [-4.05, 7.02, 19.9], [-0.0, 7.02, 22.33], [-0.0, 4.7, 23.15], [0.79, 5.14, 25.44], [-0.78, 5.22, 27.58], [4.06, 0.0, 6.9], [6.09, 1.17, 8.16], [6.08, 1.17, 10.58], [4.05, 2.34, 11.39], [4.05, 2.34, 13.82], [6.08, 3.51, 15.08], [4.05, 2.34, 18.64], [2.03, 3.51, 19.9], [6.08, 3.51, 22.33], [6.04, 1.18, 23.14], [5.77, 0.5, 25.52], [4.07, 2.23, 27.21], [2.03, 3.51, 6.9], [4.06, 4.68, 8.16], [4.05, 4.68, 10.58], [2.03, 5.85, 11.39], [2.03, 5.85, 13.82], [4.05, 7.02, 15.08], [2.03, 5.85, 18.64], [-0.0, 7.02, 19.9], [4.05, 7.02, 22.33], [4.07, 4.67, 23.25], [3.11, 4.28, 25.57], [3.04, 5.57, 28.2], [0.63, 5.32, 41.08], [7.75, 0.07, 41.08], [3.69, 3.55, 41.08], [-2.34, 5.32, 41.1], [1.13, 2.64, 41.1], [5.18, 0.98, 41.1], [-1.38, 2.98, 40.01], [2.68, 0.64, 40.01], [4.74, 5.32, 38.42], [1.64, 3.53, 38.42], [5.7, 0.09, 38.42], [-0.48, 5.32, 38.49], [0.2, 1.03, 38.49], [4.26, 2.58, 38.49], [2.68, 0.64, 37.1], [-1.38, 2.98, 37.1], [0.61, 5.32, 35.7], [7.76, 0.09, 35.71], [3.71, 3.53, 35.71], [-2.28, 5.32, 35.71], [1.1, 2.59, 35.7], [5.16, 1.02, 35.71], [-1.38, 2.98, 34.33], [2.68, 0.64, 34.33], [4.72, 5.28, 32.98], [1.64, 3.52, 32.88], [5.69, 0.06, 33.02], [-0.5, 5.32, 32.91], [0.21, 1.02, 33.03], [4.24, 2.54, 32.87], [2.61, 0.59, 31.44], [-1.37, 2.96, 31.58], [0.64, 5.29, 30.15], [7.67, 0.02, 30.54], [3.67, 3.4, 30.08], [-2.29, 5.24, 30.3], [1.01, 2.52, 30.19], [5.13, 1.02, 30.43], [-1.36, 2.63, 28.7], [1.71, 0.57, 28.29]], "relaxed_positions_A": [[0.01, 0.0, 6.9], [2.03, 1.17, 8.16], [2.03, 1.17, 10.58], [0.0, 2.34, 11.39], [0.0, 2.34, 13.82], [2.03, 3.51, 15.08], [0.0, 2.34, 18.64], [-2.03, 3.51, 19.9], [2.03, 3.51, 22.33], [2.05, 1.15, 23.1], [2.21, 0.46, 25.49], [-0.07, 1.84, 26.22], [-2.02, 3.51, 6.9], [0.01, 4.68, 8.16], [0.0, 4.68, 10.58], [-2.03, 5.85, 11.39], [-2.03, 5.85, 13.82], [0.0, 7.02, 15.08], [-2.03, 5.85, 18.64], [-4.05, 7.02, 19.9], [0.0, 7.02, 22.33], [-0.02, 4.69, 23.15], [0.79, 5.18, 25.43], [-0.79, 5.19, 27.57], [4.06, 0.0, 6.9], [6.09, 1.17, 8.16], [6.08, 1.17, 10.58], [4.05, 2.34, 11.39], [4.05, 2.34, 13.82], [6.08, 3.51, 15.08], [4.05, 2.34, 18.64], [2.03, 3.51, 19.9], [6.08, 3.51, 22.33], [6.05, 1.2, 23.12], [5.73, 0.54, 25.48], [4.07, 2.25, 27.19], [2.03, 3.51, 6.9], [4.06, 4.68, 8.16], [4.05, 4.68, 10.58], [2.03, 5.85, 11.39], [2.03, 5.85, 13.82], [4.05, 7.02, 15.08], [2.03, 5.85, 18.64], [0.0, 7.02, 19.9], [4.05, 7.02, 22.33], [4.08, 4.68, 23.21], [3.1, 4.28, 25.51], [3.03, 5.56, 28.17], [0.63, 5.31, 41.1], [7.75, 0.07, 41.1], [3.69, 3.55, 41.1], [-2.34, 5.31, 41.12], [1.13, 2.63, 41.12], [5.18, 0.97, 41.12], [-1.38, 2.97, 40.03], [2.68, 0.63, 40.03], [4.74, 5.31, 38.44], [1.64, 3.52, 38.44], [5.7, 0.08, 38.44], [-0.48, 5.31, 38.51], [0.2, 1.03, 38.51], [4.26, 2.57, 38.51], [2.68, 0.63, 37.12], [-1.38, 2.97, 37.12], [0.61, 5.31, 35.72], [7.76, 0.08, 35.72], [3.71, 3.52, 35.72], [-2.28, 5.31, 35.72], [1.1, 2.59, 35.72], [5.16, 1.02, 35.72], [-1.38, 2.97, 34.35], [2.68, 0.63, 34.35], [4.71, 5.27, 33.0], [1.65, 3.53, 32.89], [5.68, 0.06, 33.04], [-0.49, 5.31, 32.93], [0.21, 1.03, 33.03], [4.23, 2.54, 32.87], [2.62, 0.57, 31.46], [-1.38, 2.97, 31.56], [0.61, 5.29, 30.16], [7.68, 0.03, 30.52], [3.67, 3.37, 30.08], [-2.33, 5.23, 30.32], [1.01, 2.5, 30.19], [5.14, 1.0, 30.45], [-1.31, 2.55, 28.67], [1.73, 0.56, 28.27]], "largest_force_eV_per_A": 0.016}, "notes_on_the_results": {"known_limit": "The crystals have begun to react or mix, which the values include, where atoms have lost at least half of their shortest bonds to their own crystal and are bonded to the other: 1 Te of GaGeTe (from Ga to Zr). Against measurements of liquid metals on crystals with a gap, this method's works of separation did worse than predicting no change. They are those of ideal, clean faces, and can be many times the measured ones, above all on diamond, SiC and nitrides. Where a line on other endings gives only their values, their warnings weren't printed. Such an ending may have a field, charge in its bands, next to no gap or rearranged atoms, as about half of those in a test of junctions did. Our DFT code often warns that a k-mesh, which is shifted off Γ, lacks the crystal's symmetry. For 107 bulk crystals with that warning, the HSE06 gaps were within 0.1 eV of VASP's. Its effect on the slabs is untested.", "warnings": ["The Fermi level has reached r²SCAN's own valence band, whose carriers hold it back, so the barriers are less sure. The edges are read just behind the relaxed atoms.", "A negative barrier's size isn't reliable, since the edges were corrected after the charge had settled, and the k-mesh misses the band's extremum. It means that there is little or no barrier, and that the other is about the gap.", "The interface has rearranged, moving an atom of Te in GaGeTe by 1.7 Å. The work includes that, and another search could end elsewhere."]}, "run_times": ["structure search with the learned potential PET-MAD and D3 (88 atoms): 223 s on 16 vCPUs (AMD EPYC).", "r²SCAN+rVV10 potentials and edges of a bulk crystal in our DFT code (6 atoms): 5 s on 16 vCPUs (AMD EPYC).", "HSE06 band edges of a bulk crystal in our DFT code (6 atoms): 15 s on 16 vCPUs (AMD EPYC).", "r²SCAN+rVV10 relaxation of a slab in our DFT code, 7 runs (40 to 88 atoms): 28 to 116 s each on 16 vCPUs (AMD EPYC, Intel Xeon).", "r²SCAN+rVV10 single point of a slab in our DFT code, 3 runs (88 atoms): 156 to 373 s each on 60 vCPUs (AMD EPYC, Intel Xeon).", "r²SCAN+rVV10 single point of a slab in our DFT code, 4 runs (40 to 48 atoms): 39 to 92 s each on 16 vCPUs (AMD EPYC)."]}